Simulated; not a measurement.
{"material": "P-3m1 SrZn₂As₂(0001) on I-42d AgAlTe₂(110)", "family": "junctions of semiconductors and insulators", "design": {"substrate": "AgAlTe2", "film": "SrZn2As2", "fit": 1}, "method": "One abrupt interface between two stoichiometric slabs in vacuum, at 0 K, with the film strained to the substrate. Indices are on the axes of each space group's standard setting. Each crystal was relaxed beforehand in r²SCAN+rVV10 in VASP. The learned potential PET-MAD ranked its faces and endings, and with D3 chose the arrangement, and but for magnetic metals and some other magnets set the film's thinning and inner displacements and each slab's far face, which DFT holds as they are. r²SCAN+rVV10 in our DFT code (PAW, 480 eV, dipole correction) relaxed up to 6 Å on each side of the interface, and the same atoms of each slab alone, for up to three pairs of endings. The values are those of the pair with the highest work of separation less the cost of its two cuts, which is the potential's less what the bare slabs gain in DFT. Band edges are those of the unstrained bulk crystals in HSE06, plus any spin–orbit shift from r²SCAN in VASP, lined up by the atoms' potentials in each slab's middle, and followed to the interface along any field there.", "check_against_measurements": {"summary": "The valence offsets were compared with published measurements on 103 pairs, whatever face was measured, and the conduction offsets on 40, many of them derived from measured gaps. They were 0.91 and 0.93 eV off (root mean square). Half of the valence offsets were within 0.38 eV, but 19 missed by over 1 eV, and the worst by 3.9 eV. Sorted afterwards, those with a face that is said to be made neutral by a partly filled plane, or with a warning of a field, did no better than predicting no change, and those with a gap of over 6 eV were about 1.2 eV off. The work and the dipole are unchecked. About a fifth of the library was added after this comparison: most of its magnets, ordered alloys and semimetals, every crystal of over 24 atoms, and those with Pr, Nd or a noble gas.", "properties": {"valence offset": {"bar": "missed, with a mean error in a change of 0.92 eV, against a bar of 0.35 and 1.76 for predicting no change", "least_change_taken_as_resolved": "0.95 eV"}, "conduction offset": {"bar": "missed, with a mean error in a change of 0.70 eV, against a bar of 0.35 and 1.42 for predicting no change", "least_change_taken_as_resolved": "0.95 eV"}}}, "known_limit": "Our DFT code often warns that a k-mesh, which is shifted off Γ, lacks the crystal's symmetry. For 107 bulk crystals with that warning, the HSE06 gaps were within 0.1 eV of VASP's. Its effect on the slabs is untested.", "warnings": ["Nothing tests how far the two crystals would react in time, or whether this interface could be grown. Other faces, endings or oxygen contents can give very different values."], "substrate": {"formula": "AgAlTe2", "space_group": "I-42d", "lattice_lengths_A": [6.338, 6.338, 12.03], "face": "(110)", "cells_in_the_ending": 1, "outer_planes_before_relaxing": "AgAlTe₂, AgAlTe₂ at 2.3 Å", "on_the_relaxed_bare_face": "each element's outermost atom lies at a depth of 0.0 Å for Te, 1.3 Å for Al and 1.3 Å for Ag", "hse06_gap_eV": 1.96, "r2scan_rvv10_gap_without_spin_orbit_coupling_eV": 1.71, "spin_orbit_coupling_included": true, "bare_ionisation_energy_eV": 5.51, "bare_electron_affinity_eV": 3.55}, "film": {"formula": "SrZn2As2", "space_group": "P-3m1", "lattice_lengths_A": [4.202, 4.202, 7.247], "face": "(0001)", "cells_in_the_ending": 1, "outer_planes_before_relaxing": "Zn, As at 0.7 Å, Sr at 2.7 Å", "on_the_relaxed_bare_face": "each element's outermost atom lies at a depth of 0.0 Å for Zn, 0.3 Å for As and 2.5 Å for Sr", "note": "The lattice lengths are the unstrained crystal's, and the bare levels the strained film's.", "hse06_gap_eV": 1.09, "r2scan_rvv10_gap_without_spin_orbit_coupling_eV": 0.73, "spin_orbit_coupling_included": true, "bare_ionisation_energy_eV": 4.71, "bare_electron_affinity_eV": 3.62}, "fit": "7 cells of SrZn₂As₂(0001) on 2 of AgAlTe₂(110), with [1-100] along [1-11], in 107.8 Å² and 212 atoms; the film is strained by +3.6% and −2.8% in the plane and +0.0% along its normal", "values": {"valence_offset_eV": 0.38, "conduction_offset_eV": -0.5, "work_of_separation_J_per_m2": 0.43, "shortest_distance_across_A": 2.55, "interface_dipole_eV": -0.43, "alignment": "straddling (type I), with the lower conduction edge in SrZn₂As₂ and the higher valence edge in SrZn₂As₂"}, "standard_errors": {}, "definitions": {"valence_offset_eV": "The film's valence edge less the substrate's.", "conduction_offset_eV": "The film's conduction edge less the substrate's.", "work_of_separation_J_per_m2": "The energy to part the interface into two relaxed slabs, with the film still strained.", "shortest_distance_across_A": "The shortest distance between an atom of the substrate and one of the film.", "interface_dipole_eV": "How far joining raises the film's levels against the substrate's, from where a common vacuum level puts them."}, "search": ["the learned potential PET-MAD, with D3's dispersion, relaxed 32 placings, and has a work of separation of 0.48 J/m² for this one", "AgAlTe₂ ends, before relaxing and in one cell of its face, in AgAlTe₂, AgAlTe₂ at 2.3 Å", "SrZn₂As₂ ends, before relaxing and in one cell of its face, in Zn, As at 0.7 Å, Sr at 2.7 Å"], "other_endings": [], "bonding": "shortest distance across 2.55 Å (As–Al, the film's atom first); contacts within 1.17 times their covalent radii and 0.7 Å of both atoms' shortest: As–Al 1.9 per nm² at 2.55–2.64 Å, Zn–Ag 1.9 per nm² at 2.61–2.82 Å, As–Ag 1.9 per nm² at 2.64–2.70 Å, Zn–Te 3.7 per nm² at 2.67–2.78 Å", "structure": {"cell_A": [[7.501, 0.0, 0.0], [3.209, 14.375, 0.0], [0.0, 0.0, 61.44]], "symbols": "Te Ag Al Te Te Ag Al Te Te Ag Al Te Te Ag Al Te Te Ag Al Te Te Ag Al Te Te Ag Al Te Te Ag Al Te Te Ag Al Te Te Ag Al Te Te Ag Al Te Te Ag Al Te Te Ag Al Te Te Ag Al Te Te Ag Al Te Te Ag Al Te Te Ag Al Te Te Ag Al Te Zn As Sr As Zn Zn As Sr As Zn Zn As Sr As Zn Zn As Sr As Zn Zn As Sr As Zn Zn As Sr As Zn Zn As Sr As Zn Zn As Sr As Zn Zn As Sr As Zn Zn As Sr As Zn Zn As Sr As Zn Zn As Sr As Zn Zn As Sr As Zn Zn As Sr As Zn Zn As Sr As Zn Zn As Sr As Zn Zn As Sr As Zn Zn As Sr As Zn Zn As Sr As Zn Zn As Sr As Zn Zn As Sr As Zn Zn As Sr As Zn Zn As Sr As Zn Zn As Sr As Zn Zn As Sr As Zn Zn As Sr As Zn Zn As Sr As Zn Zn As Sr As Zn", "substrate_atoms": 72, "positions_from_the_learned_potential_A": [[7.7, 2.84, 6.95], [7.16, 0.5, 8.22], [2.14, 3.8, 8.21], [2.62, 6.29, 7.6], [3.98, 2.7, 9.69], [6.84, 3.46, 9.5], [3.73, 0.08, 9.78], [6.65, 6.29, 9.92], [2.86, 6.36, 11.91], [2.68, 3.59, 12.0], [0.0, 0.0, 12.0], [7.58, 2.62, 12.09], [6.51, 6.22, 14.15], [3.75, -0.0, 14.24], [6.43, 3.59, 14.24], [3.94, 2.77, 14.33], [7.69, 2.77, 16.39], [0.0, 0.0, 16.48], [2.68, 3.59, 16.48], [2.76, 6.22, 16.58], [3.83, 2.62, 18.63], [6.43, 3.59, 18.73], [3.75, -0.0, 18.73], [6.62, 6.36, 18.82], [2.97, 6.13, 20.73], [2.98, 3.26, 21.29], [7.47, 0.03, 20.95], [7.75, 2.63, 20.98], [6.75, 6.32, 23.02], [3.5, 0.4, 22.8], [6.8, 3.72, 23.15], [4.39, 2.86, 23.67], [0.76, 2.88, 25.17], [3.07, 13.41, 25.72], [3.01, 4.18, 25.54], [3.05, 6.68, 25.2], [5.56, 10.03, 6.95], [5.01, 7.69, 8.22], [7.5, 10.99, 8.21], [7.98, 13.48, 7.6], [9.33, 9.89, 9.69], [4.7, 10.65, 9.5], [9.09, 7.27, 9.78], [4.51, 13.48, 9.92], [8.22, 13.55, 11.91], [8.03, 10.78, 12.0], [5.36, 7.19, 12.0], [5.43, 9.81, 12.09], [4.36, 13.4, 14.15], [1.6, 7.19, 14.24], [4.28, 10.78, 14.24], [9.29, 9.96, 14.33], [5.54, 9.96, 16.39], [5.36, 7.19, 16.48], [8.03, 10.78, 16.48], [8.11, 13.4, 16.58], [9.18, 9.81, 18.63], [4.28, 10.78, 18.73], [9.11, 7.19, 18.73], [4.47, 13.55, 18.82], [8.2, 13.54, 20.84], [7.93, 10.75, 20.96], [5.35, 7.18, 20.97], [5.3, 9.8, 21.06], [4.26, 13.48, 23.16], [1.81, 7.4, 22.8], [3.97, 10.86, 23.06], [9.02, 10.03, 23.42], [5.2, 9.81, 25.09], [5.9, 6.94, 25.58], [7.5, 10.95, 25.5], [7.83, 13.43, 25.12], [7.14, 2.24, 54.49], [0.99, 0.2, 54.14], [5.99, 0.2, 52.03], [7.19, 2.28, 50.06], [1.04, 0.24, 49.34], [7.16, 2.26, 47.48], [1.0, 0.22, 46.76], [6.01, 0.22, 44.79], [7.19, 2.28, 42.82], [1.04, 0.24, 42.09], [7.16, 2.26, 40.23], [1.0, 0.22, 39.51], [6.01, 0.22, 37.54], [7.19, 2.28, 35.57], [1.04, 0.24, 34.85], [7.16, 2.26, 32.99], [1.02, 0.21, 32.29], [6.02, 0.2, 30.42], [7.2, 2.25, 28.58], [1.14, 0.35, 27.89], [3.31, 4.29, 54.49], [4.66, 2.26, 54.14], [2.16, 2.26, 52.03], [3.37, 4.33, 50.06], [4.71, 2.29, 49.34], [3.33, 4.31, 47.48], [4.68, 2.27, 46.76], [2.18, 2.27, 44.79], [3.37, 4.33, 42.82], [4.71, 2.29, 42.09], [3.33, 4.31, 40.23], [4.68, 2.27, 39.51], [2.18, 2.27, 37.54], [3.37, 4.33, 35.57], [4.71, 2.29, 34.85], [3.33, 4.31, 32.99], [4.69, 2.3, 32.29], [2.18, 2.33, 30.4], [3.37, 4.23, 28.05], [4.83, 2.23, 27.99], [3.15, 8.4, 54.49], [4.5, 6.36, 54.14], [2.0, 6.36, 52.03], [3.21, 8.44, 50.06], [4.56, 6.4, 49.34], [3.18, 8.42, 47.48], [4.52, 6.38, 46.76], [2.03, 6.38, 44.79], [3.21, 8.44, 42.82], [4.56, 6.4, 42.09], [3.18, 8.42, 40.23], [4.52, 6.38, 39.51], [2.03, 6.38, 37.54], [3.21, 8.44, 35.57], [4.56, 6.4, 34.85], [3.18, 8.42, 32.99], [4.52, 6.39, 32.24], [2.04, 6.37, 30.24], [3.28, 8.53, 28.52], [4.34, 6.5, 27.65], [6.98, 6.34, 54.49], [8.33, 4.31, 54.14], [5.83, 4.31, 52.03], [7.04, 6.39, 50.06], [8.38, 4.35, 49.34], [7.01, 6.36, 47.48], [8.35, 4.33, 46.76], [5.86, 4.33, 44.79], [7.04, 6.39, 42.82], [8.38, 4.35, 42.09], [7.01, 6.36, 40.23], [8.35, 4.33, 39.51], [5.86, 4.33, 37.54], [7.04, 6.39, 35.57], [8.38, 4.35, 34.85], [7.01, 6.36, 32.99], [8.35, 4.35, 32.27], [5.88, 4.4, 30.28], [7.01, 6.43, 28.0], [8.08, 4.26, 27.5], [3.0, 12.5, 54.49], [4.35, 10.47, 54.14], [9.35, 10.47, 52.03], [3.06, 12.55, 50.06], [4.4, 10.51, 49.34], [3.02, 12.52, 47.48], [4.37, 10.49, 46.76], [9.38, 10.49, 44.79], [3.06, 12.55, 42.82], [4.4, 10.51, 42.09], [3.02, 12.52, 40.23], [4.37, 10.49, 39.51], [9.38, 10.49, 37.54], [3.06, 12.55, 35.57], [4.4, 10.51, 34.85], [3.02, 12.52, 32.99], [4.39, 10.48, 32.27], [9.45, 10.57, 30.3], [3.19, 12.6, 28.2], [4.46, 10.49, 27.57], [6.83, 10.45, 54.49], [8.18, 8.42, 54.14], [5.68, 8.42, 52.03], [6.88, 10.49, 50.06], [8.23, 8.45, 49.34], [6.85, 10.47, 47.48], [8.2, 8.43, 46.76], [5.7, 8.44, 44.79], [6.88, 10.49, 42.82], [8.23, 8.45, 42.09], [6.85, 10.47, 40.23], [8.2, 8.43, 39.51], [5.7, 8.44, 37.54], [6.88, 10.49, 35.57], [8.23, 8.45, 34.85], [6.85, 10.47, 32.99], [8.21, 8.44, 32.24], [5.76, 8.46, 30.25], [7.13, 10.52, 28.04], [8.44, 8.39, 27.77], [3.46, 0.18, 54.49], [8.02, 12.52, 54.14], [5.52, 12.53, 52.03], [3.52, 0.23, 50.06], [8.07, 12.56, 49.34], [3.49, 0.2, 47.48], [8.04, 12.54, 46.76], [5.55, 12.54, 44.79], [3.52, 0.23, 42.82], [8.07, 12.56, 42.09], [3.49, 0.2, 40.23], [8.04, 12.54, 39.51], [5.55, 12.54, 37.54], [3.52, 0.23, 35.57], [8.07, 12.56, 34.85], [3.49, 0.2, 32.99], [8.04, 12.52, 32.29], [5.61, 12.53, 30.3], [3.53, 0.31, 28.54], [8.15, 12.82, 27.7]], "relaxed_positions_A": [[7.7, 2.84, 6.95], [7.16, 0.5, 8.22], [2.14, 3.8, 8.21], [2.62, 6.29, 7.6], [3.98, 2.7, 9.69], [6.84, 3.46, 9.5], [3.73, 0.08, 9.78], [6.65, 6.29, 9.92], [2.86, 6.36, 11.91], [2.68, 3.59, 12.0], [0.0, 0.0, 12.0], [7.58, 2.62, 12.09], [6.51, 6.22, 14.15], [3.75, 0.0, 14.24], [6.43, 3.59, 14.24], [3.94, 2.77, 14.33], [7.69, 2.77, 16.39], [0.0, 0.0, 16.48], [2.68, 3.59, 16.48], [2.76, 6.22, 16.58], [3.83, 2.62, 18.63], [6.43, 3.59, 18.73], [3.75, 0.0, 18.73], [6.62, 6.36, 18.82], [2.98, 6.13, 20.72], [2.99, 3.26, 21.31], [7.48, 0.04, 20.96], [7.76, 2.65, 20.98], [6.76, 6.32, 23.03], [3.5, 0.39, 22.78], [6.81, 3.73, 23.17], [4.39, 2.86, 23.68], [0.75, 2.87, 25.17], [3.06, 13.46, 25.7], [3.0, 4.18, 25.54], [3.02, 6.68, 25.22], [5.56, 10.03, 6.95], [5.01, 7.69, 8.22], [7.5, 10.99, 8.21], [7.98, 13.48, 7.6], [9.33, 9.89, 9.69], [4.7, 10.65, 9.5], [9.09, 7.27, 9.78], [4.51, 13.48, 9.92], [8.22, 13.55, 11.91], [8.03, 10.78, 12.0], [5.36, 7.19, 12.0], [5.43, 9.81, 12.09], [4.36, 13.4, 14.15], [1.6, 7.19, 14.24], [4.28, 10.78, 14.24], [9.29, 9.96, 14.33], [5.54, 9.96, 16.39], [5.36, 7.19, 16.48], [8.03, 10.78, 16.48], [8.11, 13.4, 16.58], [9.18, 9.81, 18.63], [4.28, 10.78, 18.73], [9.11, 7.19, 18.73], [4.47, 13.55, 18.82], [8.21, 13.54, 20.84], [7.93, 10.74, 20.96], [5.36, 7.18, 20.97], [5.3, 9.81, 21.06], [4.27, 13.48, 23.17], [1.82, 7.4, 22.79], [3.98, 10.85, 23.07], [9.02, 10.03, 23.43], [5.22, 9.81, 25.1], [5.89, 6.93, 25.6], [7.5, 10.98, 25.5], [7.81, 13.47, 25.15], [7.14, 2.23, 54.5], [0.99, 0.19, 54.14], [5.99, 0.2, 52.03], [7.2, 2.27, 50.07], [1.04, 0.23, 49.35], [7.16, 2.25, 47.48], [1.01, 0.21, 46.76], [6.02, 0.21, 44.79], [7.2, 2.27, 42.82], [1.04, 0.23, 42.1], [7.16, 2.25, 40.24], [1.01, 0.21, 39.52], [6.02, 0.21, 37.55], [7.2, 2.27, 35.58], [1.04, 0.23, 34.86], [7.16, 2.25, 32.99], [1.02, 0.2, 32.3], [6.03, 0.2, 30.42], [7.2, 2.25, 28.57], [1.13, 0.34, 27.89], [3.31, 4.28, 54.5], [4.66, 2.25, 54.14], [2.16, 2.25, 52.03], [3.37, 4.33, 50.07], [4.71, 2.29, 49.35], [3.34, 4.3, 47.48], [4.68, 2.26, 46.76], [2.19, 2.27, 44.79], [3.37, 4.33, 42.82], [4.71, 2.29, 42.1], [3.34, 4.3, 40.24], [4.68, 2.26, 39.52], [2.19, 2.27, 37.55], [3.37, 4.33, 35.58], [4.71, 2.29, 34.86], [3.34, 4.3, 32.99], [4.69, 2.29, 32.29], [2.18, 2.32, 30.4], [3.36, 4.22, 28.06], [4.82, 2.22, 27.99], [3.16, 8.39, 54.5], [4.51, 6.36, 54.14], [2.01, 6.36, 52.03], [3.21, 8.43, 50.07], [4.56, 6.39, 49.35], [3.18, 8.41, 47.48], [4.53, 6.37, 46.76], [2.03, 6.37, 44.79], [3.21, 8.43, 42.82], [4.56, 6.39, 42.1], [3.18, 8.41, 40.24], [4.53, 6.37, 39.52], [2.03, 6.37, 37.55], [3.21, 8.43, 35.58], [4.56, 6.39, 34.86], [3.18, 8.41, 32.99], [4.52, 6.38, 32.25], [2.04, 6.36, 30.25], [3.28, 8.53, 28.52], [4.34, 6.49, 27.65], [6.98, 6.33, 54.5], [8.34, 4.3, 54.14], [5.83, 4.3, 52.03], [7.04, 6.38, 50.07], [8.39, 4.34, 49.35], [7.01, 6.36, 47.48], [8.35, 4.32, 46.76], [5.86, 4.32, 44.79], [7.04, 6.38, 42.82], [8.39, 4.34, 42.1], [7.01, 6.36, 40.24], [8.35, 4.32, 39.52], [5.86, 4.32, 37.55], [7.04, 6.38, 35.58], [8.39, 4.34, 34.86], [7.01, 6.36, 32.99], [8.35, 4.34, 32.28], [5.88, 4.39, 30.28], [7.0, 6.42, 28.0], [8.09, 4.26, 27.51], [3.0, 12.49, 54.5], [4.35, 10.46, 54.14], [9.35, 10.46, 52.03], [3.06, 12.54, 50.07], [4.4, 10.5, 49.35], [3.03, 12.52, 47.48], [4.37, 10.48, 46.76], [9.38, 10.48, 44.79], [3.06, 12.54, 42.82], [4.4, 10.5, 42.1], [3.03, 12.52, 40.24], [4.37, 10.48, 39.52], [9.38, 10.48, 37.55], [3.06, 12.54, 35.58], [4.4, 10.5, 34.86], [3.03, 12.52, 32.99], [4.39, 10.48, 32.28], [9.45, 10.56, 30.3], [3.19, 12.59, 28.19], [4.46, 10.49, 27.57], [6.83, 10.44, 54.5], [8.18, 8.41, 54.14], [5.68, 8.41, 52.03], [6.89, 10.49, 50.07], [8.23, 8.45, 49.35], [6.85, 10.46, 47.48], [8.2, 8.42, 46.76], [5.71, 8.43, 44.79], [6.89, 10.49, 42.82], [8.23, 8.45, 42.1], [6.85, 10.46, 40.24], [8.2, 8.42, 39.52], [5.71, 8.43, 37.55], [6.89, 10.49, 35.58], [8.23, 8.45, 34.86], [6.85, 10.46, 32.99], [8.21, 8.43, 32.25], [5.76, 8.45, 30.25], [7.12, 10.51, 28.07], [8.44, 8.39, 27.76], [3.47, 0.17, 54.5], [8.03, 12.52, 54.14], [5.53, 12.52, 52.03], [3.52, 0.22, 50.07], [8.08, 12.55, 49.35], [3.49, 0.19, 47.48], [8.04, 12.53, 46.76], [5.55, 12.53, 44.79], [3.52, 0.22, 42.82], [8.08, 12.55, 42.1], [3.49, 0.19, 40.24], [8.04, 12.53, 39.52], [5.55, 12.53, 37.55], [3.52, 0.22, 35.58], [8.08, 12.55, 34.86], [3.49, 0.19, 32.99], [8.04, 12.52, 32.29], [5.61, 12.51, 30.3], [3.52, 0.3, 28.55], [8.14, 12.81, 27.72]], "largest_force_eV_per_A": 0.021}, "run_times": ["structure search with the learned potential PET-MAD and D3 (212 atoms): 257 s on 16 vCPUs (AMD EPYC).", "r²SCAN+rVV10 potentials and edges of a bulk crystal in our DFT code, 2 runs (5 to 8 atoms): 5 s each on 16 vCPUs (AMD EPYC).", "HSE06 band edges of a bulk crystal in our DFT code, 2 runs (5 to 8 atoms): 7 to 17 s each on 16 vCPUs (AMD EPYC).", "r²SCAN+rVV10 relaxation of a slab in our DFT code, 3 runs (72 to 212 atoms): 125 to 705 s each on 16 vCPUs (Intel Xeon).", "r²SCAN+rVV10 single point of a slab in our DFT code (212 atoms): 383 s on 60 vCPUs (Intel Xeon).", "r²SCAN+rVV10 single point of a slab in our DFT code, 2 runs (72 to 140 atoms): 136 to 433 s each on 16 vCPUs (Intel Xeon)."]}